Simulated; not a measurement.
{"series": "Paramagnetic Fe on a cation's site, where that cation's formal charge and the defect's charge add to +5, with S = 3/2", "what_changes": "the host or the site, and with them perhaps the atom that holds the spin", "about": "These values are gathered from the members' own records, and the series may have further members that aren't given here. A pair of members is compared in the methods that have both. The methods disagree on it if two put it in opposite orders, each by more than any stated margin, and it's otherwise too close to tell if one is within that margin. Signs are counted likewise. A percentage is null where the mean size is within the margin. Agreement between methods doesn't show that they're right.", "quantities": [{"quantity": "the isotropic hyperfine coupling of ⁵⁷Fe, in MHz", "methods_and_checks": ["These are calculated by DFT in VASP, in HSE06, a dielectric-dependent PBE0, r²SCAN and PBEsol, all at HSE06's static structure, with no spin–orbit coupling. Even in the hybrids, a small isotropic part can be off by tens of per cent or more for that reason, as each record's tests on radicals show. Each cell has one k-point. For the same spin density a coupling goes as 1/S. Against measured couplings, HSE06's median error in size was 7% for nuclei other than transition-metal guests' own, which passed our check, and 39% for those, which missed it: d³ and d⁵ ions were too small, and the d⁷ and d⁸ ions of Co, Ni and Cu too large."], "members": [{"member": "Fe_Al(+2) in α-Al₂O₃", "HSE06": -14.2, "DD-PBE0": -14.2, "PBEsol": -13.1}, {"member": "Fe_Ge(+1) in rutile GeO₂", "HSE06": -14.3, "DD-PBE0": -14.4}, {"member": "Fe_In(+2) in bixbyite In₂O₃", "note": "on site 1 of In's 2 kinds (6 O at a mean 2.18 Å in the crystal)", "HSE06": -14.3, "DD-PBE0": -14.5, "PBEsol": -13.3}, {"member": "Fe_Si(+1) in orthorhombic Si₂N₂O", "note": "another state is close", "HSE06": -13.6, "DD-PBE0": -14.9, "PBEsol": -11.3}, {"member": "Fe_Si(+1) in α-quartz SiO₂", "HSE06": -13.7, "DD-PBE0": -11.2}, {"member": "Fe_Sn(+1) in rutile SnO₂", "note": "another state is close", "HSE06": -15.0, "DD-PBE0": -15.1, "PBEsol": -13.6}, {"member": "Fe_Ti(+1) in anatase TiO₂", "note": "perhaps not the lowest state", "HSE06": -15.0, "DD-PBE0": -14.9, "PBEsol": -13.6}, {"member": "Fe_Ti(+1) in rutile TiO₂", "note": "another state is close; never the lowest charge", "HSE06": -14.6, "DD-PBE0": -14.4, "PBEsol": -13.5}, {"member": "Fe_Y(+2) in bixbyite Y₂O₃", "note": "on site 1 of Y's 2 kinds (6 O at a mean 2.28 Å in the crystal)", "HSE06": -14.1, "DD-PBE0": -14.1, "PBEsol": -14.1}]}, {"quantity": "the net spin in the space that is nearer to the guest than to any other atom, in electrons", "methods_and_checks": ["These are calculated by DFT in VASP, in HSE06, a dielectric-dependent PBE0, r²SCAN and PBEsol, all at HSE06's static structure, with no spin–orbit coupling. Even in the hybrids, a small isotropic part can be off by tens of per cent or more for that reason, as each record's tests on radicals show. Each cell has one k-point. For the same spin density a coupling goes as 1/S. Against measured couplings, HSE06's median error in size was 7% for nuclei other than transition-metal guests' own, which passed our check, and 39% for those, which missed it: d³ and d⁵ ions were too small, and the d⁷ and d⁸ ions of Co, Ni and Cu too large."], "members": [{"member": "Fe_Al(+2) in α-Al₂O₃", "HSE06": 2.839, "DD-PBE0": 3.034, "r²SCAN": 2.495, "PBEsol": 2.232}, {"member": "Fe_Ge(+1) in rutile GeO₂", "HSE06": 2.872, "DD-PBE0": 2.863, "r²SCAN": 2.513, "PBEsol": 2.007}, {"member": "Fe_In(+2) in bixbyite In₂O₃", "note": "on site 1 of In's 2 kinds (6 O at a mean 2.18 Å in the crystal)", "HSE06": 3.246, "DD-PBE0": 3.185, "r²SCAN": 2.796, "PBEsol": 2.418}, {"member": "Fe_Si(+1) in orthorhombic Si₂N₂O", "note": "another state is close", "HSE06": 3.036, "DD-PBE0": 3.358, "r²SCAN": 2.554, "PBEsol": 2.233}, {"member": "Fe_Si(+1) in α-quartz SiO₂", "HSE06": 2.643, "DD-PBE0": 3.247, "r²SCAN": 2.39, "PBEsol": 2.202}, {"member": "Fe_Sn(+1) in rutile SnO₂", "note": "another state is close", "HSE06": 3.155, "DD-PBE0": 3.125, "r²SCAN": 2.719, "PBEsol": 2.381}, {"member": "Fe_Ti(+1) in anatase TiO₂", "note": "perhaps not the lowest state", "HSE06": 2.884, "DD-PBE0": 2.65, "r²SCAN": 2.542, "PBEsol": 2.28}, {"member": "Fe_Ti(+1) in rutile TiO₂", "note": "another state is close; never the lowest charge", "HSE06": 2.84, "DD-PBE0": 2.542, "r²SCAN": 2.487, "PBEsol": 2.231}, {"member": "Fe_Y(+2) in bixbyite Y₂O₃", "note": "on site 1 of Y's 2 kinds (6 O at a mean 2.28 Å in the crystal)", "HSE06": 3.297, "DD-PBE0": 3.344, "r²SCAN": 2.863, "PBEsol": 2.524}], "agreement": {"margin": 0.02, "all methods": {"on_each_member's_sign": {"agree": 9, "disagree": 0}, "on_each_pair's_order": {"agree": 19, "disagree": 13, "too_close_to_tell": 4}}, "DD-PBE0 against HSE06": {"on_each_member's_sign": {"agree": 9, "disagree": 0}, "on_each_pair's_order": {"agree": 23, "disagree": 10, "too_close_to_tell": 3}, "mean_difference": 0.0596, "mean_absolute_difference_as_percent_of_the_mean_size": 6.7, "mean_absolute_difference_in_changes_between_members_as_percent_of_their_mean_size": 126.6}, "r²SCAN against HSE06": {"on_each_member's_sign": {"agree": 9, "disagree": 0}, "on_each_pair's_order": {"agree": 32, "disagree": 0, "too_close_to_tell": 4}, "mean_difference": -0.384, "mean_absolute_difference_as_percent_of_the_mean_size": 12.9, "mean_absolute_difference_in_changes_between_members_as_percent_of_their_mean_size": 32.5}, "PBEsol against HSE06": {"on_each_member's_sign": {"agree": 9, "disagree": 0}, "on_each_pair's_order": {"agree": 28, "disagree": 4, "too_close_to_tell": 4}, "mean_difference": -0.7, "mean_absolute_difference_as_percent_of_the_mean_size": 23.5, "mean_absolute_difference_in_changes_between_members_as_percent_of_their_mean_size": 63.2}}}]}